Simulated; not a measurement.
{"subject": "Diffusion of Ti in place of Ni, with one Ni vacancy, along the Σ5 (210)[001] symmetric tilt boundary of NiAl (CsCl type)", "series": ["Vacancies, alone or with a guest, diffusing along the Σ5 (210)[001] symmetric tilt boundary of NiAl (CsCl type), in which the moving element changes", "Diffusion of Ti in place of Ni, with one Ni vacancy, along grain boundaries of NiAl (CsCl type), in which the boundary changes"], "method": "Plane-wave PAW r²SCAN, at a cutoff of 480 eV, with no spin–orbit coupling, zero-point energy, tunnelling or entropy. The periodic cell has 176 sites and one defect, 8.6 Å from its images. Its size is fixed, as are the atoms at its second boundary, 14.4 Å away. The perfect crystal's cell has 128 sites, and meshes that are about as dense. A learned potential proposed the defect's forms and the hops between them, some of several atoms at once, within about 4.5 Å of the boundary. An optimiser of ours then relaxed on r²SCAN's forces the forms that might be lowest, and the forms and saddles of the lowest routes, aiming at 0.03 eV/Å, on 5 k-points and with a Gaussian smearing of 0.25 eV. Those runs had no spin. It passed by those of the host's hops that the potential, corrected by the case's DFT results, put about 0.3 eV or more under their route's top. Hops in which atoms pass from site to site in a ring round the cell, or that take an antisite about half its width from the rest of the defect, were left out. Each relaxed hop was traced from end to end, in steps that move no atom by more than about 1 Å, so a short one may have no points but its ends and its top. No frequencies were calculated. Each energy is a single point on 27 k-points, with a search for lower electronic states, extrapolated from a smearing of 0.15 eV. There the program solves a few k-points and interpolates to the rest, and the search's trials take a coarser mesh. The other methods are such single points on r²SCAN's deciding structures, on 27 k-points, scaled to their own volume of NiAl: PBEsol (360 eV, lengths × 0.9993) and RPBE (360 eV, lengths × 1.0186). Lengths, charges and moments are r²SCAN's. A route is a chain of hops that carries Ti on without end, at least partly along the named direction, and its migration barrier is its highest point over that defect's lowest form. A guest and its vacancy or extra atom travel together, within about half the cell's width, so routes on which they part are left out. Of the host's atoms only Ni was sent from site to site, so forms and routes with antisites weren't sought, though any that turned up count. They could raise or lower the barrier. Each migration barrier counts from the lowest state in its own cell, so where the boundary binds the mover it can have a higher one than the crystal and still carry more.", "known_errors": "In random cases without a gap, a second search, twice as hard and on another potential, changed the easiest direction's value by 0.03 eV on average (2% of the mean value), and by over 0.1 eV in 4 of 32, and the other direction's by 0.02 eV on average (1% of the mean value), and by over 0.1 eV in 3 of 32. In tests, mostly of metals' grain boundaries, a new search in a cell of about twice the area changed the easiest direction's value by 0.15 eV on average (8% of the mean value), and by over 0.1 eV in 7 of 12, and the other direction's by 0.13 eV on average (6% of the mean value), and by over 0.1 eV in 3 of 11. One ordered boundary or interface at 0 K isn't a real one, which is more disordered and has many routes. ", "lab_check": "Too few measurements could be compared to pass or fail our migration barriers in conducting compounds. The mean error of r²SCAN was 1.56 eV for 3 loosely measured activation energies of guests in films of TiN (205% of their size, with all of ours too high). Such measurements disagree widely, and a film may have open gaps between its grains.", "clean_boundary": {"method": "r²SCAN", "crystal": "CsCl type", "sigma": 5, "disorientation_deg": 36.87, "energy_J_m2": 1.189, "excess_volume_A": 0.34, "work_of_separation_J_m2": 3.28, "roomiest_hole_radius_A": 1.98, "roomiest_hole_radius_in_the_bulk_A": 1.6, "repeat_in_coincidence_cells": 1, "found_by": "A search of 932 trials on interatomic potentials, ranked by the learned PET-MAD, varied the grains' slide, the boundary's number of atoms and its repeat, at the crystal's composition. r²SCAN relaxed the lowest candidates, and this is the lowest of those that ended soundly, or the simplest that ties with it."}, "doubts": ["At the boundary a lone Ni vacancy's lowest route passes through antisites in r²SCAN. Those weren't sought systematically beside the guest, so the guest's barrier may be too high, and its values don't compare with that vacancy's.", "Some of these results are doubtful; see the notes after them."], "in_the_perfect_crystal": [{"defect": "Ti in place of Ni, with one Ni vacancy", "searched": {"PET-MAD": {"starts": 20, "forms": 4, "paths": 14}, "r²SCAN": {"forms": 2, "paths": 2}}, "forms": [{"form": "A", "Ti": {"neighbours_A": {"Al": [2.6, 2.6, 2.61, 2.61, 2.61, 2.61, 2.62, 2.62], "Ni": [2.79, 2.79, 2.8, 2.81, 2.84, 2.85]}, "next_atom_beyond_those_A": 4.03, "Voronoi_volume_A3": 13.0, "from_the_nearest_Ni_site_A": 0.03, "Bader_charge_e": 0.93, "moment_muB": 0.74}, "emptiest_Ni_site_before_it_was_emptied": {"neighbours_A": {"Al": [2.48, 2.48, 2.48, 2.48, 2.48, 2.48, 2.48, 2.48], "Ni": [2.86, 2.86, 2.86, 2.86, 2.86, 2.86]}, "next_atom_beyond_those_A": 4.05, "Voronoi_volume_A3": 11.7}, "nearest_atom_to_that_site_now_A": 2.34, "Ti_to_that_A": 4.02, "over_the_lowest_form_eV": {"r²SCAN": 0.0}}, {"form": "B", "Ti": {"neighbours_A": {"Al": [2.58, 2.58, 2.58, 2.58, 2.62, 2.63, 2.63, 2.63], "Ni": [2.72, 2.78, 2.78, 2.79, 2.79]}, "next_atom_beyond_those_A": 4.0, "Voronoi_volume_A3": 13.0, "from_the_nearest_Ni_site_A": 0.12, "Bader_charge_e": 0.84, "moment_muB": 0.58}, "emptiest_Ni_site_before_it_was_emptied": {"neighbours_A": {"Al": [2.48, 2.48, 2.48, 2.48, 2.48, 2.48, 2.48, 2.48], "Ni": [2.86, 2.86, 2.86, 2.86, 2.86, 2.86]}, "next_atom_beyond_those_A": 4.05, "Voronoi_volume_A3": 11.7}, "nearest_atom_to_that_site_now_A": 2.42, "Ti_to_that_A": 2.99, "over_the_lowest_form_eV": {"r²SCAN": 0.55}}], "main_hops": [{"hop": 1, "between_forms": ["B", "B"], "atoms_that_move_A": [["Ti", 3.11]], "Ti_at_the_top": {"neighbours_A": {"Al": [2.44, 2.44, 2.44, 2.44]}, "next_atom_beyond_those_A": 3.17, "Voronoi_volume_A3": 16.7}, "top_over_its_two_ends_eV": {"r²SCAN": [1.26, 1.26]}, "top_over_the_lowest_form_eV": {"r²SCAN": 1.81}}, {"hop": 2, "between_forms": ["A", "B"], "atoms_that_move_A": [["Ni", 2.97]], "Ni_at_the_top": {"neighbours_A": {"Al": [2.18, 2.21, 2.33, 2.37]}, "next_atom_beyond_those_A": 2.84, "Voronoi_volume_A3": 15.3, "moment_muB": 0.06}, "top_over_its_two_ends_eV": {"r²SCAN": [2.87, 2.32]}, "top_over_the_lowest_form_eV": {"r²SCAN": 2.87}}], "lowest_route_in_any_direction": {"hops_in_a_repeat": 5, "repeat_A": 2.86, "highest_hop": 2, "migration_barrier_eV": {"r²SCAN": 2.87, "PBEsol": 2.73, "RPBE": 2.47}}}], "at_the_boundary": [{"defect": "Ti in place of Ni, with one Ni vacancy", "searched": {"PET-MAD": {"starts": 114, "forms": 98, "paths": 355}, "r²SCAN": {"forms": 20, "paths": 14, "further_tops_looked_at": 1}}, "forms": [{"form": "A", "Ti": {"height_A": 0.54, "neighbours_A": {"Ni": [2.49, 2.52, 2.58, 2.62, 2.66], "Al": [2.72, 2.85, 2.86, 2.89, 2.93, 2.96, 2.96, 3.11, 3.13]}, "next_atom_beyond_those_A": 3.26, "Voronoi_volume_A3": 14.4, "from_the_nearest_Ni_site_A": 2.42}, "antisites": ["Al on Ni, 4.7 Å from the empty site", "Ti on Al, 4.4 Å from the empty site"], "element_of_the_empty_site": "Ni", "emptiest_Ni_site_before_it_was_emptied": {"height_A": 1.6, "neighbours_A": {"Al": [2.37, 2.37, 2.43, 2.43, 2.44, 2.44], "Ni": [2.48, 2.48, 2.68, 2.76, 2.86, 2.86]}, "next_atom_beyond_those_A": 3.4, "Voronoi_volume_A3": 11.3}, "nearest_atom_to_that_site_now_A": 2.29, "Ti_to_that_A": 4.35, "host_atoms_well_off_their_sites": 1, "over_the_lowest_form_eV": {"r²SCAN": 0.0}}, {"form": "B", "Ti": {"height_A": 0.58, "neighbours_A": {"Ni": [2.47, 2.51, 2.6, 2.68], "Al": [2.7, 2.81, 2.89, 2.91, 2.92, 2.95, 2.98, 3.02, 3.03]}, "next_atom_beyond_those_A": 3.28, "Voronoi_volume_A3": 15.1, "from_the_nearest_Ni_site_A": 2.41}, "antisites": ["Al on Ni, 3.9 Å from the empty site", "Ti on Al, 2.6 Å from the empty site"], "element_of_the_empty_site": "Ni", "emptiest_Ni_site_before_it_was_emptied": {"height_A": 2.74, "neighbours_A": {"Al": [2.48, 2.48, 2.49, 2.49, 2.51, 2.51, 2.56, 2.56], "Ni": [2.67, 2.78, 2.86, 2.86, 2.87, 2.9]}, "next_atom_beyond_those_A": 3.92, "Voronoi_volume_A3": 11.9}, "nearest_atom_to_that_site_now_A": 2.25, "Ti_to_that_A": 2.68, "host_atoms_well_off_their_sites": 1, "over_the_lowest_form_eV": {"r²SCAN": 0.27}}, {"form": "C", "Ti": {"height_A": 2.51, "neighbours_A": {"Ni": [2.46, 2.62, 2.72, 2.81, 2.83, 3.15], "Al": [2.68, 2.71, 2.71, 2.72, 2.72, 2.73, 2.73, 2.78]}, "next_atom_beyond_those_A": 3.69, "Voronoi_volume_A3": 13.6, "from_the_nearest_Ni_site_A": 0.27}, "emptiest_Ni_site_before_it_was_emptied": {"height_A": 0.35, "neighbours_A": {"Al": [2.4, 2.4, 2.42, 2.42, 2.57, 2.64], "Ni": [2.48, 2.48, 2.67, 2.86, 2.86, 2.96]}, "next_atom_beyond_those_A": 3.85, "Voronoi_volume_A3": 12.1}, "nearest_atom_to_that_site_now_A": 2.07, "Ti_to_that_A": 3.72, "over_the_lowest_form_eV": {"r²SCAN": 0.85}}, {"form": "D", "Ti": {"height_A": 1.37, "neighbours_A": {"Al": [2.49, 2.6, 2.68, 2.69, 2.73, 2.77, 2.79], "Ni": [2.53, 2.69, 2.89, 2.96, 3.07]}, "next_atom_beyond_those_A": 3.4, "Voronoi_volume_A3": 14.5, "from_the_nearest_Ni_site_A": 0.46}, "emptiest_Ni_site_before_it_was_emptied": {"height_A": 2.74, "neighbours_A": {"Al": [2.48, 2.48, 2.49, 2.49, 2.51, 2.51, 2.56, 2.56], "Ni": [2.67, 2.78, 2.86, 2.86, 2.87, 2.9]}, "next_atom_beyond_those_A": 3.92, "Voronoi_volume_A3": 11.9}, "nearest_atom_to_that_site_now_A": 1.99, "Ti_to_that_A": 4.39, "over_the_lowest_form_eV": {"r²SCAN": 1.53}}, {"form": "E", "Ti": {"height_A": 2.55, "neighbours_A": {"Ni": [2.49, 2.71, 2.71, 2.92, 3.07], "Al": [2.65, 2.65, 2.66, 2.66, 2.71, 2.71, 2.75, 2.75]}, "next_atom_beyond_those_A": 3.82, "Voronoi_volume_A3": 14.0, "from_the_nearest_Ni_site_A": 0.19, "Bader_charge_e": 1.03}, "emptiest_Ni_site_before_it_was_emptied": {"height_A": 1.62, "neighbours_A": {"Al": [2.39, 2.42, 2.42, 2.45, 2.45, 2.47, 2.47], "Ni": [2.75, 2.78, 2.86, 2.86, 2.96]}, "next_atom_beyond_those_A": 3.73, "Voronoi_volume_A3": 12.1}, "nearest_atom_to_that_site_now_A": 2.31, "Ti_to_that_A": 2.73, "over_the_lowest_form_eV": {"r²SCAN": 1.93}}, {"form": "F", "Ti": {"height_A": 1.23, "neighbours_A": {"Al": [2.45, 2.56, 2.56, 2.74, 2.74, 2.8, 2.8], "Ni": [2.49, 2.84, 2.84, 3.02]}, "next_atom_beyond_those_A": 3.4, "Voronoi_volume_A3": 14.6, "from_the_nearest_Ni_site_A": 0.6, "Bader_charge_e": 0.67}, "emptiest_Ni_site_before_it_was_emptied": {"height_A": 2.74, "neighbours_A": {"Al": [2.48, 2.48, 2.49, 2.49, 2.51, 2.51, 2.56, 2.56], "Ni": [2.67, 2.78, 2.86, 2.86, 2.87, 2.9]}, "next_atom_beyond_those_A": 3.92, "Voronoi_volume_A3": 11.9}, "nearest_atom_to_that_site_now_A": 2.33, "Ti_to_that_A": 3.36, "over_the_lowest_form_eV": {"r²SCAN": 2.03}}], "main_hops": [{"hop": 1, "between_forms": ["B", "C"], "atoms_that_move_A": [["Ti", 2.53], ["Al", 2.36], ["Al", 0.8]], "Ti_at_the_top": {"height_A": 1.78, "neighbours_A": {"Ni": [2.31, 2.36, 2.41], "Al": [2.6, 2.63, 2.64]}, "next_atom_beyond_those_A": 2.93, "Voronoi_volume_A3": 15.7}, "top_over_its_two_ends_eV": {"r²SCAN": [1.78, 1.19]}, "top_over_the_lowest_form_eV": {"r²SCAN": 2.04}}, {"hop": 2, "between_forms": ["A", "B"], "atoms_that_move_A": [["Ni", 2.71], ["Ni", 2.46]], "Ni_at_the_top": {"height_A": 1.15, "neighbours_A": {"Ti": [2.19], "Al": [2.29, 2.43, 2.55, 2.57], "Ni": [2.39, 2.66]}, "next_atom_beyond_those_A": 2.97, "Voronoi_volume_A3": 13.5}, "top_over_its_two_ends_eV": {"r²SCAN": [2.21, 1.95]}, "top_over_the_lowest_form_eV": {"r²SCAN": 2.21}}, {"hop": 3, "between_forms": ["one that isn't listed", "one that isn't listed"], "atoms_that_move_A": [["Al", 3.29]], "Al_at_the_top": {"height_A": 0.34, "neighbours_A": {"Ni": [2.15, 2.53, 2.53], "Al": [2.29, 2.54, 2.54], "Ti": [2.73]}, "next_atom_beyond_those_A": 3.27, "Voronoi_volume_A3": 14.8}, "top_over_the_lowest_form_eV": {"r²SCAN": 2.22}}, {"hop": 4, "between_forms": ["E", "F"], "atoms_that_move_A": [["Ti", 3.3]], "Ti_at_the_top": {"height_A": 1.82, "neighbours_A": {"Al": [2.51, 2.51, 2.54, 2.54, 2.75, 3.0, 3.0], "Ni": [2.99, 3.01, 3.09]}, "next_atom_beyond_those_A": 3.23, "Voronoi_volume_A3": 16.9, "Bader_charge_e": 0.52}, "top_over_its_two_ends_eV": {"r²SCAN": [0.96, 0.85]}, "top_over_the_lowest_form_eV": {"r²SCAN": 2.89}}, {"hop": 5, "between_forms": ["one that isn't listed", "one that isn't listed"], "atoms_that_move_A": [["Ni", 3.05]], "Ni_at_the_top": {"height_A": 1.08, "neighbours_A": {"Al": [2.27, 2.28, 2.34, 2.45, 2.48], "Ni": [2.56]}, "next_atom_beyond_those_A": 2.98, "Voronoi_volume_A3": 14.1, "Bader_charge_e": -2.08}, "top_over_the_lowest_form_eV": {"r²SCAN": 3.27}}, {"hop": 6, "between_forms": ["D", "F"], "atoms_that_move_A": [["Ni", 2.95]], "Ni_at_the_top": {"height_A": 2.18, "neighbours_A": {"Al": [2.24, 2.31, 2.34, 2.57], "Ni": [2.67, 2.75, 2.77]}, "next_atom_beyond_those_A": 3.07, "Voronoi_volume_A3": 15.0}, "top_over_its_two_ends_eV": {"r²SCAN": [1.84, 1.34]}, "top_over_the_lowest_form_eV": {"r²SCAN": 3.37}}], "lowest_route_along_[001]": {"hops_in_a_repeat": 11, "repeat_A": {"[001]": 2.86, "[1-20]": 0.0}, "highest_hop": 3, "migration_barrier_eV": {"r²SCAN": 2.22, "PBEsol": 2.15, "RPBE": 1.96}}, "lowest_route_along_[1-20]": {"hops_in_a_repeat": 19, "repeat_A": {"[001]": 0.0, "[1-20]": 6.4}, "highest_hop": 6, "migration_barrier_eV": {"r²SCAN": 3.37, "PBEsol": 3.16, "RPBE": 2.9}}}], "result": {"in the perfect crystal": {"migration_barrier_eV": {"r²SCAN": 2.87, "PBEsol": 2.73, "RPBE": 2.47}}, "along [001]": {"migration_barrier_eV": {"r²SCAN": 2.22, "PBEsol": 2.15, "RPBE": 1.96}}, "along [1-20]": {"migration_barrier_eV": {"r²SCAN": 3.37, "PBEsol": 3.16, "RPBE": 2.9}}, "segregation_energy_eV_negative_if_bound": {"r²SCAN": -1.73, "PBEsol": -1.54, "RPBE": -1.47}, "easiest_top_over_the_lowest_state_in_the_perfect_crystal_eV": {"r²SCAN": 0.49, "PBEsol": 0.61, "RPBE": 0.49}, "easiest_direction_less_the_perfect_crystal_eV": {"r²SCAN": -0.65, "PBEsol": -0.59, "RPBE": -0.51}, "agreement": "The methods agree on the sign. In r²SCAN, PBEsol and RPBE the migration barrier is lower along the boundary. They span 0.14 eV, or 22% of the largest.", "with_the_segregation_energy_counted": {"about": "That difference plus the segregation energy is the change in the activation energy of the flux that this defect carries, while it's dilute and in equilibrium with the perfect crystal. A strongly bound one soon fills its sites, and then gains less. Another defect may carry more.", "easiest_direction_less_the_perfect_crystal_eV": {"r²SCAN": -2.38, "PBEsol": -2.12, "RPBE": -1.97}, "agreement": "The methods agree on the sign. In r²SCAN, PBEsol and RPBE that flux has a lower activation energy along the boundary. They span 0.41 eV, or 17% of the largest."}, "log10_rates": {"about": "The common logarithm of (kT/h) exp(−E/kT), per second, with that migration barrier as E. The prefactor is assumed, and entropies and correlation are left out, so it may be off by a few powers of ten. It's for a defect that is already there.", "at_100_C": {"easiest direction": {"r²SCAN": -17.1, "PBEsol": -16.1, "RPBE": -13.6, "spread": 3.5}, "perfect crystal": {"r²SCAN": -25.9, "PBEsol": -24.0, "RPBE": -20.5, "spread": 5.4}}, "at_400_C": {"easiest direction": {"r²SCAN": -3.5, "PBEsol": -2.9, "RPBE": -1.5, "spread": 2.0}, "perfect crystal": {"r²SCAN": -8.3, "PBEsol": -7.3, "RPBE": -5.3, "spread": 3.0}}}}, "structures": {"of": "Ti in place of Ni, with one Ni vacancy, at the boundary, relaxed in r²SCAN", "cell_A": [[5.7275, 6.4036, 0.0], [-5.7275, 6.4036, 0.0], [0.0, 0.0, 28.8485]], "boundary_at_z_A": 14.42, "symbols": "Al Al Al Al Al Al Al Al Al Al Al Al Ni Ni Ni Ni Ni Ni Ni Ni Ni Ni Ni Ni Al Al Al Al Al Al Al Al Al Al Al Al Al Al Al Al Al Al Al Al Al Al Al Al Al Al Al Al Al Al Al Al Al Al Al Al Al Al Al Al Al Al Al Al Al Al Al Al Al Al Al Al Al Al Al Al Al Al Al Al Al Al Al Al Al Al Al Al Al Al Al Al Al Al Al Al Ni Ni Ni Ni Ni Ni Ni Ni Ni Ni Ni Ni Ni Ni Ni Ni Ni Ni Ni Ni Ni Ni Ni Ni Ni Ni Ni Ni Ni Ni Ni Ni Ni Ni Ni Ni Ni Ni Ni Ni Ni Ni Ni Ni Ni Ni Ni Ni Ni Ni Ni Ni Ni Ni Ni Ni Ni Ni Ni Ni Ni Ni Ni Ni Ni Ni Ni Ni Ni Ni Ni Ni Ni Ni Ti", "lowest_form_A": [[-2.15, 10.8, 0.75], [-2.15, 8.12, 1.89], [-0.72, 8.63, 28.1], [0.72, 4.4, 0.75], [0.72, 1.72, 1.89], [2.15, 2.23, 28.1], [0.72, 10.8, 0.75], [0.72, 8.12, 1.89], [2.15, 8.63, 28.1], [3.58, 10.8, 0.75], [3.58, 8.12, 1.89], [5.01, 8.63, 28.1], [-0.72, 12.58, 1.6], [-2.15, 10.45, 27.23], [-2.15, 6.72, 28.5], [2.15, 6.18, 1.6], [0.72, 4.04, 27.23], [0.72, 0.32, 28.5], [2.15, 12.58, 1.6], [0.72, 10.45, 27.23], [0.72, 6.72, 28.5], [5.01, 12.58, 1.6], [3.58, 10.45, 27.23], [3.58, 6.72, 28.5], [-2.14, 11.94, 3.39], [-2.15, 9.39, 4.57], [-2.15, 6.81, 5.87], [-2.15, 10.64, 7.17], [-2.16, 8.1, 8.42], [-2.16, 11.92, 9.74], [-2.15, 9.36, 10.99], [-2.2, 6.78, 12.23], [-2.15, 10.56, 13.68], [-0.74, 8.63, 15.28], [-0.73, 11.21, 16.32], [-0.73, 7.31, 17.85], [-0.74, 9.84, 19.02], [-0.72, 12.39, 20.29], [-0.73, 8.55, 21.6], [-0.72, 11.09, 22.86], [-0.72, 7.25, 24.16], [-0.72, 9.8, 25.39], [-0.72, 12.37, 26.73], [0.72, 5.53, 3.39], [0.72, 2.98, 4.57], [0.72, 0.4, 5.87], [0.72, 4.24, 7.16], [0.71, 1.69, 8.42], [0.7, 5.52, 9.74], [0.69, 2.97, 10.99], [0.7, 0.36, 12.28], [0.74, 4.01, 13.71], [2.16, 1.96, 15.23], [2.13, 4.69, 16.31], [2.12, 0.84, 17.74], [2.14, 3.44, 19.02], [2.15, 6.0, 20.3], [2.13, 2.14, 21.58], [2.14, 4.69, 22.86], [2.14, 0.84, 24.16], [2.14, 3.4, 25.39], [2.15, 5.97, 26.73], [0.72, 11.94, 3.39], [0.71, 9.38, 4.57], [0.72, 6.82, 5.87], [0.72, 10.64, 7.17], [0.72, 8.1, 8.41], [0.72, 11.92, 9.74], [0.72, 9.39, 10.97], [0.81, 6.84, 12.1], [0.7, 10.57, 13.68], [2.08, 8.44, 15.16], [2.1, 11.19, 16.3], [2.16, 7.33, 17.85], [2.16, 9.84, 19.01], [2.14, 12.39, 20.29], [2.15, 8.55, 21.6], [2.15, 11.09, 22.86], [2.14, 7.25, 24.16], [2.15, 9.8, 25.39], [2.15, 12.37, 26.73], [3.58, 11.94, 3.39], [3.58, 9.39, 4.57], [3.58, 6.81, 5.87], [3.58, 10.65, 7.16], [3.6, 8.1, 8.4], [3.6, 11.92, 9.75], [3.61, 9.4, 10.99], [3.56, 6.78, 12.29], [5.18, 12.68, 14.16], [5.05, 8.36, 15.22], [5.05, 11.05, 16.38], [5.02, 7.26, 17.73], [5.0, 9.83, 18.99], [5.0, 12.4, 20.3], [5.02, 8.55, 21.59], [5.01, 11.1, 22.86], [5.01, 7.25, 24.16], [5.01, 9.81, 25.39], [5.01, 12.38, 26.73], [-0.72, 10.02, 2.64], [-0.72, 7.51, 3.92], [-0.72, 11.28, 5.27], [-0.72, 8.72, 6.48], [-0.71, 12.56, 7.82], [-0.73, 10.02, 9.09], [-0.73, 7.48, 10.32], [-0.74, 11.25, 11.68], [-0.7, 8.66, 12.85], [-0.73, 12.51, 14.11], [-2.19, 9.2, 17.11], [-2.15, 11.73, 18.35], [-2.18, 7.94, 19.68], [-2.16, 10.5, 20.93], [-2.16, 6.61, 22.23], [-2.16, 9.15, 23.51], [-2.15, 11.74, 24.79], [-2.15, 7.92, 26.1], [2.15, 3.61, 2.64], [2.15, 1.11, 3.92], [2.15, 4.88, 5.26], [2.15, 2.31, 6.47], [2.15, 6.18, 7.81], [2.13, 3.62, 9.1], [2.12, 1.05, 10.34], [2.13, 4.81, 11.71], [2.15, 2.25, 12.84], [2.05, 6.06, 14.05], [2.09, -0.27, 14.12], [0.74, 2.78, 17.1], [0.72, 5.32, 18.35], [0.7, 1.5, 19.62], [0.7, 4.09, 20.9], [0.71, 0.2, 22.23], [0.71, 2.75, 23.51], [0.71, 5.34, 24.8], [0.72, 1.51, 26.11], [2.15, 10.02, 2.64], [2.15, 7.51, 3.92], [2.15, 11.28, 5.26], [2.15, 8.72, 6.47], [2.15, 12.57, 7.81], [2.17, 10.03, 9.08], [2.2, 7.5, 10.28], [2.16, 11.24, 11.72], [2.16, 8.73, 12.8], [0.71, 6.7, 16.1], [0.7, 9.28, 17.11], [0.7, 11.71, 18.35], [0.71, 7.94, 19.7], [0.72, 10.48, 20.92], [0.71, 6.62, 22.24], [0.72, 9.16, 23.51], [0.72, 11.73, 24.8], [0.72, 7.91, 26.1], [5.01, 10.02, 2.63], [5.01, 7.51, 3.93], [5.01, 11.28, 5.26], [5.02, 8.72, 6.47], [5.01, 12.58, 7.81], [5.02, 10.01, 9.05], [5.01, 7.44, 10.36], [5.02, 11.28, 11.84], [5.0, 8.66, 12.84], [3.7, 13.01, 15.99], [3.46, 6.65, 16.01], [3.56, 9.23, 16.98], [3.55, 11.72, 18.34], [3.6, 7.93, 19.7], [3.58, 10.48, 20.91], [3.58, 6.6, 22.25], [3.59, 9.15, 23.51], [3.58, 11.74, 24.8], [3.58, 7.92, 26.11], [-2.18, 4.13, 13.88]], "top_of_the_easiest_route_A": [[-2.15, 10.8, 0.75], [-2.15, 8.12, 1.89], [-0.72, 8.63, 28.1], [0.72, 4.4, 0.75], [0.72, 1.72, 1.89], [2.15, 2.23, 28.1], [0.72, 10.8, 0.75], [0.72, 8.12, 1.89], [2.15, 8.63, 28.1], [3.58, 10.8, 0.75], [3.58, 8.12, 1.89], [5.01, 8.63, 28.1], [-0.72, 12.58, 1.6], [-2.15, 10.45, 27.23], [-2.15, 6.72, 28.5], [2.15, 6.18, 1.6], [0.72, 4.04, 27.23], [0.72, 0.32, 28.5], [2.15, 12.58, 1.6], [0.72, 10.45, 27.23], [0.72, 6.72, 28.5], [5.01, 12.58, 1.6], [3.58, 10.45, 27.23], [3.58, 6.72, 28.5], [-2.15, 11.93, 3.38], [-2.15, 9.37, 4.55], [-2.15, 6.8, 5.84], [-2.15, 10.6, 7.15], [-2.15, 8.06, 8.39], [-2.15, 11.9, 9.73], [-2.15, 9.37, 10.94], [-2.15, 6.71, 11.81], [-2.15, 10.58, 13.67], [-0.67, 8.63, 15.31], [-0.71, 11.16, 16.34], [-0.69, 7.3, 17.87], [-0.71, 9.85, 19.06], [-0.71, 12.39, 20.31], [-0.71, 8.55, 21.62], [-0.71, 11.09, 22.88], [-0.72, 7.25, 24.17], [-0.72, 9.8, 25.4], [-0.72, 12.37, 26.74], [0.72, 5.52, 3.38], [0.71, 2.97, 4.56], [0.7, 0.39, 5.85], [0.72, 4.21, 7.14], [0.69, 1.66, 8.37], [0.71, 5.48, 9.71], [0.72, 2.94, 10.97], [0.8, 0.36, 12.37], [0.71, 4.21, 13.68], [2.09, 2.22, 15.31], [2.14, 4.75, 16.34], [2.11, 0.89, 17.87], [2.14, 3.45, 19.06], [2.14, 5.99, 20.31], [2.14, 2.15, 21.62], [2.14, 4.69, 22.88], [2.14, 0.85, 24.17], [2.15, 3.4, 25.4], [2.15, 5.97, 26.74], [0.71, 11.93, 3.38], [0.72, 9.37, 4.56], [0.73, 6.79, 5.85], [0.71, 10.62, 7.14], [0.74, 8.06, 8.37], [0.72, 11.89, 9.71], [0.7, 9.34, 10.97], [0.62, 6.76, 12.36], [0.71, 10.61, 13.68], [2.13, 8.45, 15.18], [2.14, 11.06, 16.37], [2.12, 7.27, 17.79], [2.17, 9.83, 19.03], [2.14, 12.4, 20.33], [2.16, 8.54, 21.61], [2.15, 11.1, 22.88], [2.15, 7.25, 24.18], [2.15, 9.81, 25.4], [2.15, 12.37, 26.74], [3.58, 11.93, 3.38], [3.58, 9.38, 4.56], [3.58, 6.79, 5.86], [3.58, 10.62, 7.13], [3.58, 8.04, 8.42], [3.58, 11.86, 9.61], [3.58, 9.32, 10.96], [3.58, 6.81, 12.26], [3.58, 13.38, 14.09], [5.02, 8.45, 15.18], [5.01, 11.06, 16.36], [5.04, 7.27, 17.79], [4.99, 9.82, 19.03], [5.01, 12.4, 20.33], [5.0, 8.54, 21.61], [5.01, 11.1, 22.88], [5.01, 7.25, 24.18], [5.01, 9.81, 25.4], [5.01, 12.37, 26.74], [-0.72, 10.01, 2.63], [-0.71, 7.5, 3.91], [-0.72, 11.25, 5.25], [-0.72, 8.69, 6.44], [-0.73, 12.52, 7.79], [-0.71, 9.99, 9.06], [-0.63, 7.46, 10.25], [-0.7, 11.27, 11.69], [-0.8, 8.7, 12.84], [-0.77, 12.52, 14.08], [-2.15, 9.24, 17.16], [-2.15, 11.74, 18.38], [-2.15, 7.95, 19.72], [-2.15, 10.49, 20.95], [-2.15, 6.62, 22.25], [-2.15, 9.15, 23.52], [-2.15, 11.73, 24.81], [-2.15, 7.91, 26.11], [2.15, 3.61, 2.63], [2.14, 1.09, 3.91], [2.15, 4.85, 5.25], [2.14, 2.28, 6.45], [2.16, 6.12, 7.79], [2.14, 3.58, 9.06], [2.06, 1.06, 10.25], [2.12, 4.86, 11.69], [2.22, 2.3, 12.84], [2.2, 6.11, 14.08], [0.82, 0.24, 15.94], [0.7, 2.8, 17.16], [0.7, 5.3, 18.36], [0.69, 1.53, 19.71], [0.7, 4.08, 20.94], [0.71, 0.21, 22.25], [0.71, 2.75, 23.53], [0.72, 5.33, 24.81], [0.71, 1.51, 26.11], [2.15, 10.01, 2.63], [2.15, 7.51, 3.92], [2.14, 11.27, 5.25], [2.16, 8.7, 6.47], [2.13, 12.55, 7.75], [2.14, 9.97, 9.04], [2.13, 7.4, 10.36], [2.15, 11.16, 11.66], [2.12, 8.71, 12.82], [0.6, 6.64, 15.94], [0.72, 9.21, 17.16], [0.73, 11.71, 18.36], [0.74, 7.94, 19.71], [0.73, 10.48, 20.94], [0.72, 6.61, 22.25], [0.72, 9.15, 23.53], [0.72, 11.74, 24.81], [0.72, 7.92, 26.11], [5.01, 10.01, 2.63], [5.01, 7.51, 3.92], [5.02, 11.27, 5.25], [5.0, 8.7, 6.47], [5.03, 12.55, 7.75], [5.01, 9.97, 9.04], [5.03, 7.4, 10.36], [5.0, 11.17, 11.66], [5.03, 8.71, 12.82], [3.58, 13.01, 16.2], [3.57, 6.67, 16.04], [3.58, 9.19, 17.05], [3.58, 11.72, 18.41], [3.58, 7.9, 19.69], [3.58, 10.49, 20.94], [3.58, 6.6, 22.26], [3.58, 9.15, 23.53], [3.58, 11.74, 24.81], [3.58, 7.92, 26.11], [-2.15, 4.26, 13.8]]}, "notes_on_the_results": {"doubts": ["For Ti in place of Ni, with one Ni vacancy, at the boundary: its lowest form has an atom on another element's site, and might come apart. Such forms weren't sought systematically, so other cells may have one that was missed. In r²SCAN, at the relaxations' settings, it lies 0.73 eV under the lowest relaxed form with none, from which its barriers would be that much lower.", "For Ti in place of Ni, with one Ni vacancy, at the boundary: its route along [001] passes a form with an atom on another element's site, and such routes weren't sought systematically.", "For Ti in place of Ni, with one Ni vacancy, at the boundary: its route along [1-20] passes a form with an atom on another element's site, and such routes weren't sought systematically."]}, "run_times": ["search for forms and paths on the learned potential PET-MAD, 2 runs (175 atoms): 1,187 to 2,766 s each on 16 vCPUs (AMD EPYC).", "force constants on the learned potential PET-MAD, from which DFT's optimiser starts, 12 runs (175 atoms): 53 to 144 s each on 8 vCPUs (AMD EPYC, Intel Xeon).", "r²SCAN relaxations of forms, paths and saddles in the DFT code, 13 runs (175 atoms): 11 to 129 s each on one H100.", "search for forms and paths on the learned potential PET-MAD, 14 runs (127 to 175 atoms): 3 to 653 s each on 8 vCPUs (AMD EPYC, Intel Xeon).", "r²SCAN single point, with a search for lower electronic states, in the DFT code, 16 runs (127 to 175 atoms): 38 to 73 s each on one H100.", "PBEsol stresses of the perfect crystal, for its lattice, in the DFT code (2 atoms): 5 s on 16 vCPUs (AMD EPYC).", "PBEsol single point, with a search for lower electronic states, in the DFT code, 6 runs (127 to 175 atoms): 20 to 27 s each on one H100.", "RPBE stresses of the perfect crystal, for its lattice, in the DFT code (2 atoms): 7 s on 16 vCPUs (AMD EPYC).", "RPBE single point, with a search for lower electronic states, in the DFT code, 7 runs (127 to 175 atoms): 18 to 30 s each on one H100.", "r²SCAN single point, with a search for lower electronic states, in the DFT code, 2 runs (128 to 176 atoms): 32 to 52 s each on one H200.", "PBEsol single point, with a search for lower electronic states, in the DFT code, 2 runs (128 to 176 atoms): 24 to 26 s each on one H200.", "RPBE single point, with a search for lower electronic states, in the DFT code (176 atoms): 27 s on one H200.", "r²SCAN relaxations of forms, paths and saddles in the DFT code, 4 runs (127 atoms): 336 to 1,041 s each on 8 vCPUs (AMD EPYC 9755)."]}